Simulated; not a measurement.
{"formula": "Zn2(PO4)F", "space_group": "C2/c", "property": "Bader charges", "method": {"name": "r²SCAN, with Bader's analysis of the density", "program": "our DFT code", "known_error": "In our tests on over 100 crystals, our DFT code's and VASP's mean charges of an element differed by 0.01 e in the median, and by about 0.3 e at most, in perchlorates, where our DFT code's match a calculation with all the electrons."}, "notes": ["A Bader charge is not an oxidation state: in a salt it's usually smaller, and in an alloy it also counts how the atoms share the space.", "Our own script averages the atoms' charges, and gives any maximum of the density on a bond between two like atoms of a non-metal or metalloid to those atoms.", "The remaining notes are on the crystal's structure and ground state.", "The gap in r²SCAN is typically 20 to 30% too narrow, by our tests."], "structure": {"cell": {"a": 12.875, "b": 6.373, "c": 9.709, "beta": 118.26}, "sites": [["Zn", "8f", 0.0594, 0.2244, 0.0056], ["Zn", "8f", 0.1579, 0.394, 0.3592], ["P", "8f", 0.1742, 0.0986, 0.8066], ["O", "8f", 0.0792, 0.0437, 0.6401], ["O", "8f", 0.1321, 0.2898, 0.8649], ["O", "8f", 0.1925, 0.0834, 0.4201], ["O", "8f", 0.2094, 0.3489, 0.1946], ["F", "8f", 0.0174, 0.3892, 0.3956]], "relaxed_in": "r²SCAN", "starting_structure": "a guess, made by putting other elements into another crystal's structure, and relaxing or resizing it with learned potentials"}, "values": {"mean_charges_e": {"Zn": 1.47, "P": 3.88, "O": -1.51, "F": -0.78}, "mean_basin_volumes_Å3": {"Zn": 9.2, "P": 2.7, "O": 13.4, "F": 12.8}}, "ground_state": {"method": "r²SCAN", "program": "our DFT code", "energy_above_hull_meV_per_atom": 0, "magnetic_order": "none"}, "run_times": {"this_property": ["Our DFT code, r²SCAN single point with Bader charges (32 atoms, 120 k-points): 16 s on 16 vCPUs (AMD EPYC)."]}}